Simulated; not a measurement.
{"property": "local vibrational modes of a defect", "host": "zinc-blende BAs", "formula": "BAs", "defect": "C on a site of As paired with a vacancy of B", "symbol": "C_As–v_B", "charge": "0", "space_group_of_the_host": "F-43m", "series": ["Local modes of C on a site of As paired with another defect, in zinc-blende BAs", "Local modes of C_As–v_B in zinc-blende BAs, by charge", "Local modes of C_As–v_B(0) across hosts"], "method": "Every value is calculated by DFT, and not measured, in the plane-wave PAW program VASP 6.6.1, and is in the meta-GGA r²SCAN unless it's under another method's name. The cell has 64 sites, on the lattice of r²SCAN in our DFT code, with a shifted 2×2×2 k-mesh, a cutoff of 500 eV and the PAW files As_GW, B_GW and C_GW_new. Each run began with a rough one in PBEsol. The form and spin that it starts from were the lowest at this charge in HSE06, in a search of many sites, shapes and spins in our DFT code, on an earlier build, in which this charge is stable for some Fermi levels. That leaves out states whose carrier spreads into the host's bands. Such a search misses a lower form in about 4% of cases. r²SCAN relaxed that start, and moved the light atom (C#1) by ±0.02 Å along three axes. The other force constants began as the perfect supercell's in r²SCAN, with guessed springs for new bonds. Those that a local mode needs were then calculated, by further moves along it, until at least 95% of it lay along calculated moves. That analysis is by our own code. To compare methods, r²SCAN, the screened hybrid HSE06 and the GGAs PBEsol and RPBE were each set to relax the defect in a cell of 64 sites with one k-point, and to move it there along the highest of those modes, up to three (only the highest of a degenerate set), allowing for a small change in their shape. All keep that one lattice. Each method's own would change its values. There is no dispersion term, spin–orbit coupling, temperature or zero-point expansion of the lattice.", "lab_check": "For modes of heavier atoms, r²SCAN passed a check against 45 measured lines in semiconductors, with none in an oxide. It found no mode for one. Its harmonic values of the rest were 2.0% off on average and 9% at worst, and its changes between defects in one host were 8% off, with the right sign in 269 of the 270 that were over 3%. HSE06 was about 2% off, and PBEsol and RPBE 3 to 4% too low. Over both H and heavier atoms, 45 isotope shifts were 4.6% off. Most of the measured lines were read in abstracts, reviews and tables, and no mode in a gap of the host's bands was among them.", "known_error": "No larger cell was tried in this host. In silicon, a cell of this size with this k-mesh mostly gave wavenumbers up to 3% lower than one of 216 sites, and another structure for H beside Pt or Ag. Harder PAW files at 950 eV changed 115 defects' modes by 0.5% on average and 7% at most. Moving every atom changed three defects' by at most 0.2%. A mode near a band's edge can count as local in one cell and not in another, and one can be missed if it's weakly localised, above all in a gap, or if it lies mostly on a displaced neighbour. Under 1,000 cm⁻¹ HSE06's values, which come from its forces, are now and then rough. ", "definitions": "A local mode here lies outside the perfect crystal's phonon bands (over 1% above their top, or in a gap and 2.5% clear of them), and has at least 30% of its kinetic energy on the light atoms and their neighbours. The defect's other atoms may have modes of their own, which are given apart, and only where they were calculated and lie over 2% above the bands. The point group is that of the atoms within about 3 Å of the defect, to 0.05 Å. Modes that it makes degenerate are given as one, at their mean, since the cell's shape and its k-points can split them, and can lower the point group too. Wavenumbers are harmonic unless they're called anharmonic, and are for each element's commonest isotope. Whether a mode shows in infrared absorption or Raman scattering isn't calculated. A light atom's force constants and own wavenumbers are with every other atom held, along its three principal axes, and aren't lines of a spectrum. Its quartiles are those of the wavenumbers among which its kinetic energy along that axis is shared once all atoms move. Inside the host's bands these are rough, since they rest mostly on the perfect crystal's force constants, and are no sharp lines. A small v is a vacancy.", "notes": ["In r²SCAN an empty level lies only 0.06 eV above a filled one of the same spin, which can soften its modes too much.", "At this structure r²SCAN puts a net spin of 0 μB lower, by 0.10 eV, so this may not be its lowest state."], "structure_in_r²SCAN": {"shape": "One C lies 0.50 Å from a 4-fold site of As, with 3 B at 1.63 Å. A 4-fold site of B is empty, 2.57 Å from the C.", "point_group": "C3v", "atoms_Å": {"C#1": "0.000 0.000 0.000", "B#2": "-1.226 -0.753 -0.755", "B#3": "0.755 -0.754 1.226", "B#4": "0.754 1.227 -0.754", "B#5": "-1.477 -0.883 3.848", "B#6": "-3.848 -0.883 1.477", "B#7": "0.894 1.483 3.856", "B#8": "0.887 3.849 1.480", "B#9": "-1.481 3.849 -0.887", "As#10": "-2.689 0.326 2.689", "As#11": "-0.320 2.683 2.697", "As#12": "-2.697 2.683 0.320"}, "largest_force_left_eV/Å": 0.006}, "electrons_in_r²SCAN": {"net_spin_μB": 2, "moments_in_the_atoms'_spheres_μB": {"C#1": 0.17, "As#10": 0.18, "As#11": 0.22, "As#12": 0.22}, "least_gap_within_one_spin_at_the_k_point_eV": 0.06, "energies_of_other_net_spins_above_it_unrelaxed_with_64_sites_and_one_k_point_eV": {"0 μB, with every electron paired (opposed spins weren't tried, and may lie lower)": -0.1, "4 μB": 0.98}}, "top_of_the_host's_phonon_bands_in_r²SCAN": "732 cm⁻¹, from the force constants of a perfect cell of 216 sites. Those lack the long-range field of the longest longitudinal optical waves, which may lie higher, or in a gap. Without that field a gap among the optical bands can also close, and a mode in it then isn't listed.", "local_modes": [{"r²SCAN_wavenumber_cm⁻¹": 883, "degeneracy": 2, "split_in_this_cell_into_cm⁻¹": [885, 881], "lies": "21% above the host's phonon bands", "shares_of_its_kinetic_energy": {"C#1": 0.59, "B#2": 0.13, "B#3": 0.13, "B#4": 0.13}, "isotopes_in_r²SCAN": [{"change": "¹³C in place of ¹²C at C#1", "wavenumber_cm⁻¹": 863, "shift_cm⁻¹": -20.3}], "by_method_with_64_sites_and_one_k_point_cm⁻¹": {"r²SCAN": 905, "HSE06": 921, "PBEsol": 914, "RPBE": 914}, "methods'_range_as_%_of_their_mean": 1.8}, {"r²SCAN_wavenumber_cm⁻¹": 532, "degeneracy": 2, "split_in_this_cell_into_cm⁻¹": [535, 529], "lies": "in the gap between the host's phonon bands, from 324 to 615 cm⁻¹", "motion": "It's mostly a motion of other atoms, with under a tenth of its kinetic energy on C#1.", "shares_of_its_kinetic_energy": {"B#2": 0.17, "B#3": 0.12, "B#4": 0.09, "B#6": 0.08, "B#9": 0.07, "B#8": 0.06, "B#5": 0.06, "B#7": 0.05}, "note": "In a cell of 64 sites with one k-point it changed its shape, or by over 6%, so its value is less sure, and the methods aren't compared on it."}, {"r²SCAN_wavenumber_cm⁻¹": 503, "degeneracy": 2, "split_in_this_cell_into_cm⁻¹": [511, 495], "lies": "in the gap between the host's phonon bands, from 324 to 615 cm⁻¹", "motion": "It's mostly a motion of other atoms, with under a tenth of its kinetic energy on C#1.", "shares_of_its_kinetic_energy": {"B#4": 0.23, "B#3": 0.18, "B#2": 0.14, "B#8": 0.06, "B#9": 0.05, "B#7": 0.04, "B#5": 0.04, "B#6": 0.03}, "by_method_with_64_sites_and_one_k_point_cm⁻¹": {"r²SCAN": 533, "HSE06": 546, "PBEsol": 528, "RPBE": 535}, "methods'_range_as_%_of_their_mean": 3.3}, {"r²SCAN_wavenumber_cm⁻¹": 422, "degeneracy": 1, "lies": "in the gap between the host's phonon bands, from 324 to 615 cm⁻¹", "shares_of_its_kinetic_energy": {"C#1": 0.51, "B#3": 0.12, "B#2": 0.12, "B#4": 0.12}, "moves_for_a_longest_of_1": {"C#1": "0.59 -0.57 -0.58", "B#2": "0.25 -0.30 -0.31", "B#3": "0.32 -0.31 -0.24", "B#4": "0.32 -0.23 -0.31"}, "direction_of_C#1's_move": "1° from a ⟨111⟩ direction", "isotopes_in_r²SCAN": [{"change": "¹³C in place of ¹²C at C#1", "wavenumber_cm⁻¹": 413, "shift_cm⁻¹": -8.9}]}, {"r²SCAN_wavenumber_cm⁻¹": 406, "degeneracy": 2, "split_in_this_cell_into_cm⁻¹": [406, 406], "lies": "in the gap between the host's phonon bands, from 324 to 615 cm⁻¹", "shares_of_its_kinetic_energy": {"C#1": 0.32, "B#2": 0.17, "B#4": 0.17, "B#3": 0.17}, "isotopes_in_r²SCAN": [{"change": "¹³C in place of ¹²C at C#1", "wavenumber_cm⁻¹": 401, "shift_cm⁻¹": -5.4}]}], "light_atoms_in_r²SCAN": [{"atom": "C#1", "neighbours_Å": {"B#2": 1.625, "B#3": 1.625, "B#4": 1.625}, "principal_axes": [{"axis": "0.71 0.00 0.71", "force_constant_eV/Å²": 23.5, "own_wavenumber_cm⁻¹": 730, "quartiles_cm⁻¹": [410, 880, 880]}, {"axis": "-0.40 -0.82 0.41", "force_constant_eV/Å²": 23.3, "own_wavenumber_cm⁻¹": 727, "quartiles_cm⁻¹": [410, 880, 880]}, {"axis": "-0.58 0.57 0.58", "force_constant_eV/Å²": 12.6, "own_wavenumber_cm⁻¹": 535, "quartiles_cm⁻¹": [420, 420, 670]}]}], "bonds_by_method_with_64_sites_and_one_k_point_Å": {"mean from C#1 to B#2, B#3 and B#4": {"r²SCAN": 1.622, "HSE06": 1.626, "PBEsol": 1.617, "RPBE": 1.62}}, "host_crystal": {"primitive_cell_Å": ["2.3922 -2.3922 0.0000", "-2.3922 0.0000 -2.3922", "2.3922 2.3922 0.0000"], "supercell_matrices": {"64 sites": [[-2, 0, 2], [-2, 0, -2], [-2, -4, -2]]}}, "run_times": ["r²SCAN relaxation, force constants and local modes, in VASP, in the small cell, on a 2×2×2 k-mesh (63 atoms): 5,693 s on 32 vCPUs (Intel Xeon).", "r²SCAN relaxation and displacements, in VASP, in the small cell (63 atoms): 750 s on 16 vCPUs (Intel Xeon).", "HSE06 relaxation and displacements, in VASP, in the small cell (63 atoms): 633 s on 32 vCPUs (Intel Xeon).", "PBEsol relaxation and displacements, in VASP, in the small cell (63 atoms): 237 s on 16 vCPUs (Intel Xeon).", "RPBE relaxation and displacements, in VASP, in the small cell (63 atoms): 340 s on 16 vCPUs (AMD EPYC).", "r²SCAN single point at another spin, in VASP, in the small cell, 2 runs (63 atoms): 29 to 61 s each on 16 vCPUs (AMD EPYC, Intel Xeon)."]}